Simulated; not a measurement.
{"series": "Adsorption of HBr on wurtzite ZnO(10-10)", "what_changes": "how the surface is ended", "about": "These values are gathered from the members' own records, and the series may have further members that aren't given here. A pair of members is compared in the methods that have both. The methods disagree on it if two put it in opposite orders, each by more than any stated margin, and it's otherwise too close to tell if one is within that margin. Signs are counted likewise. A percentage is null where the mean size is within the margin. Agreement between methods doesn't show that they're right.", "quantities": [{"quantity": "adsorption energy, in eV", "methods_and_checks": ["Plane-wave PAW DFT, with one adsorbate in a periodic slab's cell. A learned potential proposed the poses, r²SCAN+rVV10 relaxed the best, and the other functionals took its lowest structure, which they relaxed again on metals and left as it was elsewhere, so another form may be lower in them. Each value is for the lowest structure found in which the adsorbate stays whole, counted from the clean slab and the free adsorbate, and is negative for binding. A member that reacted in every start, or in effect in its lowest structure, is missing. Reactions weren't searched for and no barrier was calculated, so a member with no remark on a lower product may be only metastable too. Members can also differ in their cell, as each one's coverage shows, and unlike surfaces in their slab's thickness and in how fully they're ended."], "members": [{"member": "bare wurtzite ZnO(10-10)", "note": "0.7 per nm²; Br bonded to the surface's Zn at 2.64 Å; the search also met a lower product of a reaction, at -2.44 eV in r²SCAN+rVV10; its class is unchecked against measurements", "r²SCAN+rVV10": -0.64, "rev-vdW-DF2": -0.54, "RPBE-D3": -0.51, "HSE06-D3": -0.63, "ωB97M-V": -0.59}, {"member": "fluorinated wurtzite ZnO(10-10), with 11.9 F per nm²", "note": "0.7 per nm²; Br partly bonded to the surface's Zn at 3.08 Å, hydrogen-bonded; counted from a metastable form of the clean slab; the search also met a lower product of a reaction, at -1.52 eV in r²SCAN+rVV10; its class is unchecked against measurements", "r²SCAN+rVV10": -0.46, "rev-vdW-DF2": -0.3, "RPBE-D3": -0.25, "HSE06-D3": -0.38, "ωB97M-V": -0.37}], "agreement": {"margin": 0.05, "all methods": {"on_each_member's_sign": {"agree": 2, "disagree": 0}, "on_each_pair's_order": {"agree": 1, "disagree": 0}}, "rev-vdW-DF2 against r²SCAN+rVV10": {"on_each_member's_sign": {"agree": 2, "disagree": 0}, "on_each_pair's_order": {"agree": 1, "disagree": 0}, "mean_difference": 0.13, "mean_absolute_difference_as_percent_of_the_mean_size": 23.6, "mean_absolute_difference_in_changes_between_members_as_percent_of_their_mean_size": 33.3}, "RPBE-D3 against r²SCAN+rVV10": {"on_each_member's_sign": {"agree": 2, "disagree": 0}, "on_each_pair's_order": {"agree": 1, "disagree": 0}, "mean_difference": 0.17, "mean_absolute_difference_as_percent_of_the_mean_size": 30.9, "mean_absolute_difference_in_changes_between_members_as_percent_of_their_mean_size": 44.4}, "HSE06-D3 against r²SCAN+rVV10": {"on_each_member's_sign": {"agree": 2, "disagree": 0}, "on_each_pair's_order": {"agree": 1, "disagree": 0}, "mean_difference": 0.045, "mean_absolute_difference_as_percent_of_the_mean_size": 8.2, "mean_absolute_difference_in_changes_between_members_as_percent_of_their_mean_size": 38.9}, "ωB97M-V against r²SCAN+rVV10": {"on_each_member's_sign": {"agree": 2, "disagree": 0}, "on_each_pair's_order": {"agree": 1, "disagree": 0}, "mean_difference": 0.07, "mean_absolute_difference_as_percent_of_the_mean_size": 12.7, "mean_absolute_difference_in_changes_between_members_as_percent_of_their_mean_size": 22.2}}}]}